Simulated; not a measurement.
{"formula": "K5BaNbP4", "space_group": "Cc", "property": "effective masses", "method": {"name": "r²SCAN+rVV10 without spin–orbit coupling or phonons, as the bare bands' conductivity masses, averaged over each edge's carriers at 300 K", "program": "The DFT code and BoltzTraP2 26.3.1", "known_error": "We have no test on bands as narrow as its holes', whose masses depend strongly on the functional, and whose real carriers often hop as small polarons, while in our tests the electrons' masses of 12 semiconductors were 8% off HSE06's."}, "notes": ["A carrier's mass is the harmonic mean over directions.", "The distance to the next band is the least at one k-point, among the states within 0.1 eV of the edge.", "A density-of-states mass gives the effective density of states at 300 K, and can lie under the conductivity mass where a band isn't parabolic.", "Coordinates of k are in the reciprocal axes of the conventional cell.", "The remaining notes are on the crystal's structure and ground state.", "The gap in r²SCAN+rVV10 is typically 20 to 30% too narrow, by our tests."], "structure": {"cell": {"a": 10.098, "b": 17.584, "c": 7.905, "beta": 91.39}, "sites": [["K", "4a", 0, 0.0294, 0], ["K", "4a", 0.0076, 0.3616, 0.3249], ["K", "4a", 0.228, 0.4298, 0.7955], ["K", "4a", 0.2899, 0.0693, 0.338], ["K", "4a", 0.2964, 0.266, 0.5007], ["Ba", "4a", 0.2029, 0.2344, 0.0084], ["Nb", "4a", 0.0048, 0.1669, 0.6085], ["P", "4a", 0.0014, 0.2971, 0.7114], ["P", "4a", 0.0092, 0.1714, 0.3045], ["P", "4a", 0.1991, 0.1041, 0.7205], ["P", "4a", 0.3043, 0.396, 0.1913]], "relaxed_in": "r²SCAN+rVV10", "starting_structure": "a guess, made by putting other elements into another crystal's structure, and relaxing or resizing it with learned potentials"}, "values": {"electron_mass_mₑ": 3.0, "electron_masses_by_direction_mₑ": {"along b": 2.4, "at 17° from the normal to the ab plane": 3.0, "at 17° from a": 3.9}, "electron_density_of_states_mass_mₑ": 4.2, "effective_density_of_conduction_states_at_300_K_per_cm3": 2.2e+20, "conduction_bottom_at": "zone-boundary point k = (0, 1, 0)", "distance_to_the_next_conduction_band_eV": 0.13, "hole_mass_mₑ": 3.9, "hole_masses_by_direction_mₑ": {"at 15° from [101]": 3.0, "along b": 3.6, "along [10−1]": 6.2}, "hole_density_of_states_mass_mₑ": 2.7, "effective_density_of_valence_states_at_300_K_per_cm3": 1.1e+20, "valence_top_at": "Γ", "distance_to_the_next_valence_band_eV": 0.0}, "ground_state": {"method": "r²SCAN+rVV10", "program": "dft", "energy_above_hull_meV_per_atom": 0, "magnetic_order": "none"}, "run_times": {"this_property": ["r²SCAN+rVV10 single point with band energies, 5 runs (22 atoms, 16 k-points): from 10 s (bands at 27 k-points) to 3.5 min (bands at 320 k-points) on 16 vCPUs, summing to 8.1 min.", "r²SCAN+rVV10 single point with band energies (22 atoms, 16 k-points, bands at 1 k-point): 47 s on 4 vCPUs (Intel Xeon).", "BoltzTraP2, band interpolation and Boltzmann transport (22 atoms, 10 bands, 369 irreducible k-points): 6 s on 4 vCPUs (AMD EPYC).", "Together these used 2.2 vCPU-hours."]}}